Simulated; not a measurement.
{"material": "amorphous Si₇₂La₂₃Al₅ oxynitride with 31% N", "family": "silicate, aluminate and oxynitride glasses", "design": {"Al": 5, "Mg": 0, "Sr": 0, "La": 23, "Y": 0, "Sc": 0, "Ta": 0, "Ti": 0, "nitrogen": 31}, "nominal_atomic_percent": {"Si": 27.58, "La": 8.81, "Al": 1.92, "O": 42.57, "N": 19.12}, "method": "One small cell of this glass, which a learned potential quenched from the melt. r²SCAN in the DFT code relaxed the atoms without spin, in a cell whose volume the potential had set, and HSE06 was run on the result. A gap lies between a cell's highest filled and lowest empty levels at Γ, so tail and defect states count. The formation energy is from the elements' crystals and O₂ and N₂ molecules, with no correction. The quench is many orders of magnitude faster than any real melt's, and the glass has no hydrogen or pores, so a deposited film may be denser or lighter. This composition may crystallise, unmix or lose nitrogen when it is really melted.", "check_against_measurements": "None of these values has been checked against measurements.", "atoms_in_the_cell": {"Al": 1, "La": 7, "N": 16, "O": 34, "Si": 23}, "shows_crystalline_order": false, "formation_energy_ev_per_atom": -2.452, "r2scan_gap_ev": 3.112, "hse06_gap_ev": 4.467, "relaxation": {"converged": true, "steps": 7, "energy_change_ev": -0.172, "largest_force_left_ev_per_angstrom": 0.031}, "structure_from_the_learned_potential": {"cubic_cell_side_angstrom": 10.318, "positions_angstrom": {"Al": [[3.938, 4.023, 3.343]], "La": [[7.187, 1.127, 1.288], [1.849, 6.366, 2.548], [2.667, 3.794, 7.898], [5.54, 7.162, 0.714], [9.027, 2.67, 7.718], [8.999, 8.286, 2.883], [9.286, 6.31, 9.259]], "N": [[10.13, 4.303, 5.658], [8.194, 6.219, 6.125], [2.277, 4.364, 3.944], [8.177, 4.936, 3.535], [5.144, 0.715, 2.51], [1.742, 1.639, 8.978], [6.906, 2.294, 9.328], [7.625, 4.743, 8.478], [2.415, 0.521, 1.219], [0.285, 10.019, 7.701], [2.417, 4.727, 0.106], [5.296, 4.67, 10.164], [10.182, 5.242, 1.267], [5.653, 0.053, 8.027], [9.085, 8.712, 5.522], [0.402, 2.122, 3.873]], "O": [[4.115, 5.371, 2.12], [6.277, 7.656, 2.813], [5.621, 5.802, 7.002], [1.037, 10.119, 5.166], [4.528, 2.552, 7.89], [4.425, 8.187, 6.886], [4.529, 6.556, 4.776], [8.837, 0.266, 3.004], [5.545, 3.746, 3.912], [0.742, 2.724, 0.981], [7.927, 6.447, 1.1], [10.174, 6.601, 4.015], [4.168, 8.863, 3.852], [8.252, 0.154, 8.622], [0.185, 4.167, 9.076], [7.37, 8.169, 7.761], [9.465, 8.425, 9.798], [4.749, 1.243, 10.292], [0.948, 8.504, 1.74], [1.98, 9.246, 9.503], [4.984, 0.261, 5.466], [3.015, 5.869, 6.956], [6.702, 9.156, 10.256], [7.797, 2.348, 3.769], [10.09, 0.557, 0.083], [6.484, 8.251, 5.262], [1.796, 2.416, 5.878], [7.216, 3.805, 5.928], [3.391, 8.066, 1.104], [7.738, 3.865, 0.926], [3.016, 1.026, 3.983], [9.117, 1.054, 5.711], [3.026, 10.295, 7.195], [3.841, 2.952, 1.73]], "Si": [[7.101, 3.764, 4.25], [10.003, 9.937, 6.084], [1.232, 1.383, 0.246], [5.427, 1.611, 8.808], [4.317, 6.612, 6.436], [0.817, 4.202, 0.314], [7.088, 5.153, 6.919], [8.54, 5.078, 1.796], [4.542, 9.822, 6.852], [6.931, 9.472, 8.683], [9.692, 9.861, 9.16], [1.616, 1.229, 4.708], [3.968, 1.273, 1.41], [5.391, 7.809, 4.134], [9.267, 5.527, 4.869], [7.808, 7.897, 6.155], [6.772, 3.941, 9.775], [1.879, 0.097, 8.305], [3.924, 4.396, 0.755], [1.035, 3.57, 4.749], [2.192, 9.131, 0.846], [9.162, 1.472, 4.06], [4.406, 0.168, 3.934]]}}, "structure_relaxed_by_dft": {"cubic_cell_side_angstrom": 10.318, "positions_angstrom": {"Al": [[3.916, 4.028, 3.337]], "La": [[7.14, 1.182, 1.315], [1.846, 6.326, 2.532], [2.703, 3.807, 7.905], [5.525, 7.172, 0.742], [9.045, 2.676, 7.695], [9.034, 8.274, 2.789], [9.315, 6.298, 9.254]], "N": [[10.096, 4.297, 5.628], [8.162, 6.219, 6.1], [2.257, 4.362, 3.943], [8.145, 4.929, 3.511], [5.118, 0.722, 2.535], [1.85, 1.651, 9.043], [6.909, 2.286, 9.343], [7.615, 4.728, 8.463], [2.411, 0.505, 1.239], [0.316, 10.13, 7.719], [2.395, 4.716, 0.091], [5.265, 4.653, 10.139], [10.159, 5.233, 1.242], [5.637, 0.028, 8.075], [9.12, 8.701, 5.611], [0.4, 2.123, 3.857]], "O": [[4.096, 5.36, 2.097], [6.304, 7.629, 2.828], [5.6, 5.819, 7.045], [1.031, 10.104, 5.158], [4.546, 2.544, 7.905], [4.43, 8.204, 6.854], [4.594, 6.55, 4.784], [8.831, 0.254, 3.003], [5.538, 3.699, 3.841], [0.725, 2.713, 1.009], [7.93, 6.461, 1.084], [10.129, 6.597, 3.969], [4.22, 8.872, 3.89], [8.263, 0.141, 8.592], [0.167, 4.124, 9.073], [7.344, 8.142, 7.795], [9.519, 8.424, 9.726], [4.792, 1.252, 0.015], [0.928, 8.494, 1.704], [2.01, 9.24, 9.505], [5.017, 0.298, 5.489], [3.004, 5.896, 6.921], [6.733, 9.169, 10.279], [7.799, 2.336, 3.785], [10.101, 0.559, 0.064], [6.526, 8.289, 5.263], [1.759, 2.43, 5.875], [7.155, 3.821, 5.907], [3.396, 8.075, 1.12], [7.709, 3.873, 0.908], [3.015, 1.008, 4.015], [9.132, 1.053, 5.706], [3.037, 10.314, 7.183], [3.796, 2.946, 1.71]], "Si": [[7.08, 3.75, 4.233], [10.025, 9.949, 6.116], [1.239, 1.384, 0.267], [5.426, 1.6, 8.821], [4.311, 6.621, 6.426], [0.805, 4.174, 0.312], [7.059, 5.162, 6.911], [8.52, 5.075, 1.778], [4.552, 9.835, 6.858], [6.945, 9.468, 8.7], [9.702, 9.875, 9.14], [1.6, 1.226, 4.716], [3.949, 1.27, 1.421], [5.435, 7.812, 4.159], [9.237, 5.526, 4.845], [7.814, 7.904, 6.188], [6.747, 3.943, 9.76], [1.927, 0.125, 8.338], [3.9, 4.384, 0.741], [1.019, 3.567, 4.749], [2.194, 9.123, 0.849], [9.165, 1.457, 4.062], [4.415, 0.176, 3.972]]}}, "run_times": ["a learned potential's quench at 7 K/ps in LAMMPS, 4 melts to a run, 4 runs (402 atoms): 4,635 to 4,738 s each on 4 vCPUs (AMD EPYC).", "a learned potential's quench of 6 small cells in LAMMPS (78 atoms): 272 s on 4 vCPUs (AMD EPYC).", "r²SCAN relaxation, 6 runs (78 to 81 atoms): 37 to 182 s each on 16 vCPUs (AMD EPYC, Intel Xeon).", "r²SCAN single point, 6 runs (78 to 81 atoms): 7 to 21 s each on 16 vCPUs (AMD EPYC, Intel Xeon).", "HSE06 single point, 6 runs (78 to 81 atoms): 13 to 23 s each on 16 vCPUs (AMD EPYC, Intel Xeon)."]}